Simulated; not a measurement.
{"formula": "Ba2ZrTe2S2", "space_group": "I4/mmm", "property": "phonon spectrum", "method": {"name": "harmonic phonons by finite displacements in r²SCAN+rVV10", "program": "The DFT code for the forces and phonopy 4.13 for the interpolation, with our own scripts for the force constants and sums", "known_error": "In our tests of r²SCAN on insulators without moments, the highest optical frequency at Γ, without any longitudinal shift, was typically 1.3% from the measured one (91 crystals) and the entropy at 298 K 1.2% (62), with nine in ten within about 6 and 4%, but one soft polar mode was 30% too low."}, "notes": ["The force constants are from frozen waves at 4 distinct wavevectors, on a superlattice that is at least 10 Å across. The softest waves were calculated again with more k-points.", "The band gap in r²SCAN+rVV10 is too small for Born charges, so the LO–TO splitting is left out near Γ, and the top of each band of modes may be too low. So may the highest frequency, and any gap between the bands may be too wide or not be real.", "The sums over the modes are given whether or not the crystal survives to each temperature, and leave out anharmonicity and thermal expansion.", "An instability between the calculated wavevectors could be missed, as could a weak one to a uniform strain.", "The Debye temperature is that of a Debye spectrum with the same mean frequency, and can lie far from the usual one, which rests on the sound waves.", "The dispersion's lines are in the reciprocal axes of the conventional cell, and run from Γ up to the wave that doubles the primitive cell. A point with * is interpolated, which is least sure for the lowest branches, and can make a real mode imaginary. Without the LO–TO splitting, its longitudinal modes may be too low at ζ = 0, and any interpolated point is less sure.", "Wavevectors q are in the reciprocal axes of the conventional cell.", "The values leave out spin–orbit coupling.", "The remaining notes are on the crystal's structure and ground state.", "With spin–orbit coupling a gap in r²SCAN+rVV10 is usually too narrow, so it needn't be nearer the real one than the gap without."], "caution": "Some of these results are doubtful; see the notes after them.", "values": {"has_imaginary_modes": false, "highest_frequency_cm-1": 425, "optical_frequencies_at_gamma_cm-1": [52, 52, 67, 67, 88, 88, 91, 91, 93, 93, 112, 112, 136, 146, 149, 185, 318, 318], "frequencies_at_zone_boundary_cm-1": {"q = (0, 0, 1)": [22, 22, 48, 48, 65, 70, 70, 70, 81, 88, 88, 90, 90, 112, 112, 145, 148, 170, 220, 319, 319], "q = (1/2, 1/2, 0)": [45, 47, 53, 56, 59, 61, 77, 84, 84, 90, 92, 96, 122, 153, 165, 166, 216, 230, 231, 312, 425], "q = (1/2, 0, 1/2)": [54, 60, 67, 69, 70, 71, 74, 75, 78, 78, 93, 96, 128, 152, 162, 162, 168, 169, 235, 314, 400]}, "dispersion_cm-1": {"(ζ, 0, 0)": {"ζ = 0": [0, 0, 0, 52, 52, 67, 67, 87, 87, 91, 91, 93, 93, 112, 112, 136, 146, 149, 185, 318, 318], "ζ = 1/4*": [34, 40, 56, 57, 60, 71, 81, 83, 83, 87, 90, 94, 130, 136, 138, 152, 154, 178, 179, 316, 359], "ζ = 1/2*": [55, 60, 67, 69, 70, 73, 73, 74, 78, 81, 90, 96, 128, 153, 160, 162, 162, 176, 235, 314, 400], "ζ = 3/4*": [43, 45, 57, 60, 67, 73, 75, 79, 84, 86, 86, 92, 132, 138, 141, 150, 167, 178, 205, 317, 360], "ζ = 1": [22, 22, 48, 48, 65, 70, 70, 70, 81, 88, 88, 90, 90, 112, 112, 145, 148, 170, 220, 319, 319]}, "(ζ, ζ, 0)": {"ζ = 0": [0, 0, 0, 52, 52, 67, 67, 87, 87, 91, 91, 93, 93, 112, 112, 136, 146, 149, 185, 318, 318], "ζ = 1/8*": [24, 26, 46, 54, 57, 79, 81, 85, 85, 91, 93, 106, 114, 123, 134, 143, 149, 150, 182, 320, 338], "ζ = 1/4*": [42, 44, 56, 64, 68, 74, 77, 84, 85, 89, 95, 109, 126, 153, 156, 168, 172, 174, 191, 322, 380], "ζ = 3/8*": [50, 53, 56, 59, 66, 70, 76, 77, 86, 89, 94, 97, 123, 153, 163, 168, 204, 214, 221, 317, 414], "ζ = 1/2": [45, 47, 53, 56, 59, 61, 77, 84, 84, 90, 92, 96, 122, 153, 165, 166, 216, 230, 231, 312, 425]}, "(0, 0, ζ)": {"ζ = 0": [0, 0, 0, 52, 52, 67, 67, 87, 87, 91, 91, 93, 93, 112, 112, 136, 146, 149, 185, 318, 318], "ζ = 1/4*": [8, 8, 18, 52, 52, 68, 68, 84, 88, 88, 91, 91, 99, 112, 112, 133, 146, 157, 189, 318, 318], "ζ = 1/2*": [15, 15, 37, 50, 50, 69, 69, 76, 88, 88, 91, 91, 98, 112, 112, 136, 146, 166, 201, 318, 318], "ζ = 3/4*": [20, 20, 49, 49, 54, 70, 70, 71, 88, 88, 89, 90, 90, 112, 112, 144, 145, 169, 214, 319, 319], "ζ = 1": [22, 22, 48, 48, 65, 70, 70, 70, 81, 88, 88, 90, 90, 112, 112, 145, 148, 170, 220, 319, 319]}}, "density_of_states": {"bin_width_cm-1": 25, "percent_of_modes": [0, 5, 24, 25, 5, 7, 13, 5, 3, 2, 0, 0, 5, 1, 1, 2, 2]}, "mean_frequency_cm-1": 130, "mean_frequency_by_element_cm-1": {"Ba": 76, "Zr": 154, "Te": 87, "S": 214}, "debye_temperature_of_the_mean_frequency_K": 249, "widest_gap_cm-1": 77, "branch_groups": [{"branches": 19, "range_cm-1": [0, 235], "kinetic_energy_percent": {"Ba": 32, "Te": 32, "S": 21, "Zr": 15}}, {"branches": 2, "range_cm-1": [312, 425], "kinetic_energy_percent": {"S": 96}}], "zero_point_energy_meV_per_atom": 24.1, "vibrational_free_energy_meV_per_atom": {"50 K": 23, "100 K": 16, "200 K": -10, "298 K": -48, "600 K": -209, "1000 K": -481}, "vibrational_entropy_J_per_K_mol_atoms": {"50 K": 7.2, "100 K": 17.9, "200 K": 32.4, "298 K": 41.8, "600 K": 58.8, "1000 K": 71.4}, "isochoric_heat_capacity_J_per_K_mol_atoms": {"50 K": 11.8, "100 K": 18.7, "200 K": 22.7, "298 K": 23.9, "600 K": 24.7, "1000 K": 24.8}, "isochoric_specific_heat_at_298_K_J_per_g_K": 0.244, "mean_on_site_force_constant_N_per_m": {"Ba": 51, "Zr": 148, "Te": 67, "S": 106}, "rms_displacement_along_one_axis_at_298_K_Å": {"Ba": 0.111, "Zr": 0.091, "Te": 0.11, "S": 0.111}, "rms_displacement_along_one_axis_at_0_K_Å": {"Ba": 0.042, "Zr": 0.039, "Te": 0.042, "S": 0.057}, "rms_displacement_by_axis_at_298_K_Å": {"Ba": {"c": 0.107, "perpendicular to c": 0.113}, "Zr": {"c": 0.106, "perpendicular to c": 0.082}, "Te": {"c": 0.088, "perpendicular to c": 0.119}, "S": {"c": 0.119, "perpendicular to c": 0.106}}}, "structure": {"cell": {"a": 5.026, "c": 17.404}, "sites": [["Ba", "4e", 0, 0, 0.3692], ["Zr", "2a", 0, 0, 0], ["Te", "4e", 0, 0, 0.1684], ["S", "4c", 0, 0.5, 0]], "relaxed_in": "r²SCAN+rVV10", "starting_structure": "a guess, made by putting other elements into another crystal's structure, and relaxing or resizing it with learned potentials"}, "ground_state": {"method": "r²SCAN+rVV10", "program": "dft", "energy_above_hull_meV_per_atom": 0, "magnetic_order": "none"}, "notes_on_the_results": {"notes": ["With so small a gap the electrons are smeared by 0.15 eV, as a metal's are, which can put some of them across it.", "The zone's boundary is listed only where a wave doubles the cell. The softest mode there has 42% of its kinetic energy on Ba, 31% on Te, 17% on Zr and 11% on S, and moves the atoms mostly perpendicular to c.", "The remaining notes are on the crystal's structure and ground state.", "In r²SCAN+rVV10, a gap as narrow as this crystal's is often half the real one, or less."]}, "run_times": {"this_property": ["r²SCAN+rVV10 single point (7 atoms, 512 k-points): 20 s on 4 vCPUs (AMD EPYC).", "r²SCAN+rVV10 single point, 33 runs: from 17 s (7 atoms, 1,152 k-points) to 88 s (14 atoms, 576 k-points) on 16 vCPUs, summing to 25 min.", "phonopy, phonon spectrum and thermal properties from given force constants (7 atoms): 2 s on 4 vCPUs (AMD EPYC).", "phonopy, phonon density of states from given force constants (7 atoms): 2 s on 4 vCPUs (AMD EPYC).", "phonopy, phonon dispersion from given force constants (7 atoms): 2 s on 4 vCPUs (AMD EPYC).", "Together these used 6.7 vCPU-hours."]}}